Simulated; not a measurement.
{"formula": "CaSb2O4", "space_group": "P4_2/mbc", "property": "Bader charges", "method": {"name": "r²SCAN, with Bader's analysis of the density", "program": "our DFT code", "known_error": "In our tests on over 100 crystals, our DFT code's and VASP's mean charges of an element differed by 0.01 e in the median, and by about 0.3 e at most, in perchlorates, where our DFT code's match a calculation with all the electrons."}, "notes": ["A Bader charge is not an oxidation state: in a salt it's usually smaller, and in an alloy it also counts how the atoms share the space.", "Our own script averages the atoms' charges, and gives any maximum of the density on a bond between two like atoms of a non-metal or metalloid to those atoms.", "The values leave out spin–orbit coupling.", "The remaining notes are on the crystal's structure and ground state.", "The gap in r²SCAN is typically 20 to 30% too narrow, by our tests."], "caution": "The crystal's structure or ground state is in some doubt; see the notes after the results.", "values": {"mean_charges_e": {"Ca": 1.58, "Sb": 1.88, "O": -1.34}, "mean_basin_volumes_Å3": {"Ca": 11.2, "Sb": 26.9, "O": 16.5}}, "structure": {"cell": {"a": 9.166, "c": 6.24}, "sites": [["Ca", "4d", 0, 0.5, 0.25], ["Sb", "8h", 0.1752, 0.184, 0], ["O", "8g", 0.1832, 0.6832, 0.25], ["O", "8h", 0.1449, 0.3906, 0]], "relaxed_in": "r²SCAN", "starting_structure": "a guess, made by putting other elements into another crystal's structure, and relaxing or resizing it with learned potentials"}, "ground_state": {"method": "r²SCAN", "program": "our DFT code", "energy_above_hull_meV_per_atom": 52, "magnetic_order": "none"}, "notes_on_the_results": {"notes": ["The remaining notes are on the crystal's structure and ground state.", "Another structure of this formula, one built by analogy with a form of SrBi₂O₄, in space group C2/m, lies 50 meV per atom below the crystal."]}, "run_times": {"this_property": ["Our DFT code, r²SCAN single point with Bader charges (28 atoms, 72 k-points): 51 s on 4 vCPUs (Intel Xeon)."]}}